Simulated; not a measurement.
{"film": "amorphous In–Ga–Zn oxide (In:Ga:Zn = 2:1:2)", "defect": "an added N₂ molecule", "series": "N₂ molecules in amorphous In–Ga–Zn oxide (In:Ga:Zn = 2:1:2), from site to site", "method": "Plane-wave PAW DFT in our DFT code, at the one k-point (¼, ¼, ¼) and at the film's own fixed lattice. r²SCAN found the structures, with the middle of a smooth cutoff at 330 eV in the searches and then at 540 eV. HSE06, DD-PBE0 and HISS are single points at those structures, at 510 eV. DD-PBE0 has 1/ε∞ = 0.265 of exact exchange, by the film's calculated ε∞, and HISS is a double range-separated hybrid. An even number of electrons was relaxed without spin, and then tested for a lower magnetic state in r²SCAN, but not in the hybrids. \"HSE06, relaxed\" is no single point, but has each structure converged again in HSE06. At each charge DFT relaxed starting structures about the site. Where a first round of those gave a form of the wanted sort, with an even number of electrons, a learned potential proposed more. The lowest form of that sort was taken, which needn't be the lowest in the cell. Where hops were searched, it then settled, step by step, into any lower minimum that it reaches with its charge kept, either over less than 0.2 eV or, if that minimum is no hop away, by a way no higher than its lowest hop. The film wasn't annealed about it. Only whole, neutral N₂ was searched. The first starts lay within about 3.5 Å of the chosen O, and were followed wherever they relaxed to. No dispersion correction was added, which would lower a molecule's energy in the film. Its turning and rattling are treated as harmonic vibrations, which is crude in a wide void. A formation energy counts from the free molecule at rest. The edges are from a 2×2×2 mesh through Γ. Electrons that spread over more than a quarter of the atoms are the band's, and give no value. Atoms' charges and spins, lengths and harmonic wavenumbers are r²SCAN's, the last with all but the defect's own atoms held. A free energy adds the ideal gases, those atoms' modes and an O₂'s spin states, less the chosen O's three modes for each O of the film that those atoms include or replace, and no other change in the film's vibrations or edges. To see whether the glass itself had relaxed, each of r²SCAN's forms was undone and relaxed, which can miss a gain. A form one hop away wasn't, and may include one. It's the end of a hop that was recorded, and others may end lower. In, Ga and Zn count as bonded to O, F or N within 2.65, 2.35 and 2.5 Å, and to Cl within 0.35 more. Two anions are bonded within 2.1 Å, or 2.3 with Cl. A metal's count of O leaves out an added O₂. Its bond to O is broken or made if it passes that length by 0.15 Å on both sides. Coordinates are in Å from the middle of the defect's anions, or from the O that has most of a lone hole, as are a form's distances to the chosen site and to other forms. The film's change leaves out any atom that is added or taken out, with its bonds.", "film's_making": "The film is modelled by 7 cubic, periodic and stoichiometric cells of 161 atoms, with no surface and no hydrogen of their own. A learned potential cooled each from a melt, at 10 K/ps from 1,900 to 700 K, at no pressure. 1 more of this film's cells was dropped for beginning to crystallise. r²SCAN relaxed the cells to zero pressure, though a cube keeps a shear stress of about 1 GPa, and aged them: it put a vacancy (neutral, and +2) or a proton at each O, or a hydride beside each metal atom, relaxed, undid that and relaxed again, and kept any form that was over 0.04 eV lower with no O–O or metal–metal bond. A wider search can still find lower ones. A sputtered or ALD film isn't made so, and its structure may differ.", "known_errors": "At 30 sites of ten such defects in three compositions, r²SCAN's search was repeated with up to twice the starts and other random shakes. Of their 55 forms, 51 kept their energy within 0.05 eV. The other four differed by 0.3 to 0.5 eV (20 to 35% of r²SCAN's mean gap), two each way, so a search can miss a lower form. In cells four times as large, relaxed again in r²SCAN at the lower cutoff and with no new search, 55 formation energies moved by 0.13 eV, and 39 levels by 0.12 (root mean squares; both about 9% of that gap). Those of charged added O, of two holes and of two trapped electrons moved by up to 0.5. At the same structures, 16 r²SCAN levels differed in VASP by 0.04 eV, and 47 formation energies by 0.08 (root mean squares; 3 and 6% of that gap).", "lab_check": "No energy or level of this defect in an amorphous film was compared with a measurement, so those and their trends with composition are unchecked.", "cell": {"atoms": "In28 Ga14 Zn28 O91", "side_Å": 12.76, "film's_density_g/cm³": 6.03}, "site": "cell 5, site 91, an O that was chosen beside its cell's widest void", "cell's_gap_eV": {"r²SCAN": 1.16, "HSE06": 2.26, "DD-PBE0": 3.1, "HISS": 3.17, "HSE06, relaxed": 2.3}, "charges": [{"charge": "0", "starting_structures": "36", "it_is": "an N₂ molecule", "bonds": ["N–N at 1.093 Å"], "its_anions": [{"atom": "N", "its_metals_(and_how_many_O_each_has)": "In at 2.48 Å (4 O)", "Bader_charge_e": -0.05}, {"atom": "N", "its_metals_(and_how_many_O_each_has)": "Zn at 2.38 Å (5 O)", "Bader_charge_e": -0.02}], "from_the_chosen_site_Å": 4.31, "film's_change": {"furthest_move": "In by 1.56 Å", "move_over_0.5_Å": "1 In and 4 O", "bonds_broken": "2 In–O", "bonds_made": "3 In–O and 2 Ga–O"}, "atoms_within_3.5_Å_xyz": "N -0.11 0.38 -0.38; N 0.11 -0.38 0.38; O 0.13 2.55 0.83; O -1.93 0.19 2.07; Zn 0.82 -2.60 0.85; O 2.48 1.48 0.11; O 0.88 -2.55 -1.10; In -1.85 0.92 -2.06; O -0.30 0.10 -3.15; O -3.16 0.03 -0.81; O 2.39 -1.47 1.70; Ga -3.18 -0.56 0.93", "its_own_atoms'_wavenumbers_cm⁻¹": [2394, 273, 209, 179, 154, 126], "formation_energy_eV": {"r²SCAN": 1.18, "HSE06": 1.56, "DD-PBE0": 1.53, "HISS": 1.46, "HSE06, relaxed": 1.55}, "to_add_for_a_free_energy_eV": {"against": "1 bar of N₂"}}], "notes": ["At charge 0, the film doesn't go back once the defect is undone, but in r²SCAN stays 0.74 eV over where it began."], "note_on_the_runs": "A run of rough relaxations has up to four, with the time of all and the steps of the longest.", "run_times": ["rough r²SCAN relaxations of a search, in our DFT code, 11 runs (161 to 163 atoms): 97 to 1,438 s each on 4 vCPUs (AMD EPYC, Intel Xeon).", "relaxations with a learned potential, and not DFT (163 atoms): 5 s on one shared H100.", "r²SCAN relaxation and single point, in our DFT code, 3 runs (161 to 163 atoms): 217 to 541 s each on 8 vCPUs (AMD EPYC, Intel Xeon).", "single points in HSE06, DD-PBE0, HISS, with the search for lower states, in our DFT code (163 atoms): 51 s on one H100.", "HSE06 relaxation and single point, in our DFT code (163 atoms): 36 s on one H100.", "r²SCAN force constants by finite differences, in our DFT code, 2 runs (161 to 163 atoms): 165 to 485 s each on 8 vCPUs (AMD EPYC).", "the molecule N₂ in each method, with its modes, in our DFT code (2 atoms): 119 s on 8 vCPUs (AMD EPYC).", "rough r²SCAN relaxations of a search, in our DFT code (161 atoms): 73 s on 8 vCPUs (AMD EPYC).", "single points in HSE06, DD-PBE0, HISS, with the search for lower states, in our DFT code (161 atoms): 45 s on one H200.", "HSE06 relaxation and single point, in our DFT code (161 atoms): 20 s on one H200.", "single points in r²SCAN, HSE06, DD-PBE0, HISS, with the search for lower states, in our DFT code (161 atoms): 113 s on one H200.", "single points in HSE06, with the search for lower states, in our DFT code (161 atoms): 37 s on one H200."]}